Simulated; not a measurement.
{"formula": "RhPtSn2", "space_group": "P-3m1", "property": "orbital make-up of the electronic states", "method": {"name": "r²SCAN, with Löwdin's projections of the states", "program": "our DFT code", "known_error": "In our tests on 61 crystals, our DFT code and VASP agreed within 0.05 eV on a centre and 1 point on a share nine times in ten, but another choice of orbitals often changes a share by 10 to 60% of itself, and typically moves a centre by 0.1 eV, or by 0.3 for an early metal's d and 0.7 for a metal's p."}, "notes": ["Our DFT code projects the states on free atoms' orbitals, made orthogonal by Löwdin's method, and our own script averages over energy, so counts and shares are approximate.", "A shell's centre is the mean energy of the middle 80% of its filled states, over all its element's atoms, and its marks are the means around their 10% and 90% points. Its count includes its share of the bonds, so a formally empty shell has one too.", "Energies are from the Fermi level, and states are counted down to −12 eV, or −17 for Sn 5s and Sn 5p. A shell may have gaps between its marks, so its centre is a mean and needn't be a level. Weight in a distant band can pull a mark far out, and the centre too.", "Densities of states are of both spins, and are converged to about 5%, except beside narrow peaks and in dips. Those at the Fermi level are averaged over about 0.1 eV, so beside a steep edge they take in its tail.", "The rest of the states lies in shells that aren't named, such as most elements' outer s, or in no orbital, as between the atoms. Most metals' empty p shells aren't projected on, so their neighbours' counts and shares take in part of that weight.", "These states are calculated without spin–orbit coupling, which would split Pt 5d and Sn 5p."], "caution": "The crystal's structure or ground state is in some doubt; see the notes after the results.", "values": {"filled_shells": {"Rh 4d": {"electrons_per_atom": 8.5, "centre_eV": -2.55, "lower_mark_eV": -4.9, "upper_mark_eV": -1.2}, "Pt 5d": {"electrons_per_atom": 9.0, "centre_eV": -3.72, "lower_mark_eV": -5.5, "upper_mark_eV": -2.0}, "Sn 5s": {"electrons_per_atom": 1.4, "centre_eV": -7.7, "lower_mark_eV": -9.7, "upper_mark_eV": -2.7}, "Sn 5p": {"electrons_per_atom": 2.4, "centre_eV": -3.6, "lower_mark_eV": -6.8, "upper_mark_eV": -0.8}}, "states_at_the_fermi_level_per_eV_per_atom": 0.38, "mean_states_per_eV_per_atom_in_ranges_from_the_fermi_level": {"−1.5 to 0 eV": 0.54, "−0.3 to 0 eV": 0.39, "0 to 0.3 eV": 0.4, "0 to 1.5 eV": 0.39}, "shares_at_the_fermi_level_percent": {"Sn 5p": 46, "Rh 4d": 27, "Pt 5d": 13, "Sn 5s": 7, "the rest": 6}, "states_at_the_fermi_level_per_eV_per_atom_of_its_element": {"Rh 4d": 0.41, "Pt 5d": 0.19, "Sn 5s": 0.056, "Sn 5p": 0.35}}, "structure": {"cell": {"a": 4.032, "c": 5.58}, "sites": [["Rh", "1a", 0, 0, 0], ["Pt", "1b", 0, 0, 0.5], ["Sn", "2d", "1/3", "2/3", 0.2425]], "relaxed_in": "r²SCAN", "starting_structure": "a guess, made by putting other elements into another crystal's structure, and relaxing or resizing it with learned potentials"}, "ground_state": {"method": "r²SCAN", "program": "our DFT code", "energy_above_hull_meV_per_atom": 0, "magnetic_order": "none"}, "notes_on_the_results": {"notes": ["Within 1.5 eV of the Fermi level the density of states, per eV and atom and averaged over about 0.1 eV, is highest (1.52) at the lower end of that range. Within 1.5 eV of the Fermi level it is lowest (0.34) at the upper end of that range.", "The remaining notes are on the crystal's structure and ground state.", "Learned potentials relaxed some other structures of this formula and put them higher, and DFT didn't calculate them, so one may still be lower."]}, "run_times": {"this_property": ["Our DFT code, r²SCAN single point with density of states (4 atoms, 700 k-points, 4,332-point k-mesh for the density of states): 35 s on 4 vCPUs (AMD EPYC)."]}}